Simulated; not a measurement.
{"title": "Diffusion of Sb through V₂N, as an interstitial", "series": ["Guests in V₂N, between the sites", "Sb in conducting nitrides, between the sites"], "method": "Plane-wave PAW DFT in our DFT code, in a neutral periodic cell of the ideal crystal, of fixed size, at 0 K, with no zero-point energy or spin–orbit coupling. The learned potential PET-MAD-S 1.6 proposed starting structures, and gives none of the values. r²SCAN relaxed them with quicker settings: a 2×2×2 k-mesh, a smearing of 0.2 eV, coarser grids, larger cores for a host's late metals, and plane waves that fade out around 390 eV. r²SCAN's energies are single points at those structures, on a 6×6×6 mesh (interpolated from a coarser one) with that cutoff at 510 eV and a search for lower electronic and magnetic states, and are extrapolated from a smearing of 0.1 eV to none. PBEsol, RPBE and optB86b-vdW gave single points on the coarse mesh, with spin only where r²SCAN has moments and with those structures stretched to each one's own lattice, and take r²SCAN's correction for the mesh.", "search": "The potential found 42 forms and tried 159 paths between them. r²SCAN then made 41 relaxations, screened the saddles that could matter by single points, and made 24 climbing-image elastic bands, from bent starts. No saddle's vibrations were calculated. The search lets the guest push out a host atom that stays near, but adds no other defect to the ideal crystal. This is diffusion through the perfect lattice, while in a real film grain boundaries are often much faster.", "definitions": "The migration barrier is the highest saddle of the lowest path found on which the guest can travel without end, over the defect's lowest form. The highest saddle over the guest's own element is the solution energy plus the barrier. The guest comes from rhombohedral Sb. A relaxation volume is by how much the defect would swell the crystal at a fixed shape (which the bulk modulus also assumes), and directions are on the conventional cell's three axes.", "known_errors": "Interstitials' barriers in compounds haven't been checked against measurements. In tests, a final mesh 1.6 times as dense moved 9 barriers by 0.01 eV on average (0.4% of their size, and 0.03 eV at most), and 21 vacancies' formation energies by 0.03 eV on average (1.4% of their size, and 0.13 eV at most). Cells of twice the size moved 14 barriers by 0.09 eV on average (3.0% of their size, and 0.39 eV at most), and 12 vacancies' formation energies by 0.07 eV on average (2.3% of their size, and 0.29 eV at most). VASP in our DFT code's place moved 7 barriers by 0.01 eV on average (0.3% of their size, and 0.02 eV at most), and 4 vacancies' formation energies by 0.01 eV on average (0.3% of their size, and 0.02 eV at most). The search can miss a lower path or form. Of 53 routes that a test searched again, twice as hard and with other potentials, 4 ended with a saddle or a resting form over 0.1 eV lower, and 2 with one that much higher, by up to 23% of the barrier. ", "host": {"name": "V₂N", "structure": "ε-Fe₂N type, a hexagonal metal with half its octahedral holes filled", "space_group": "P-31m (162)", "r²SCAN lattice constants, Å": [4.876, 4.876, 4.515], "r²SCAN bulk modulus, GPa": 287, "supercell": "108 sites, at least 10.75 Å from their images", "formation energy, eV per atom": {"r²SCAN": -1.1, "PBEsol": -1.12, "RPBE": -0.85, "optB86b-vdW": -1.1}, "r²SCAN mean Bader charges, e": {"V": 0.89, "N": -1.79}, "r²SCAN chemical potentials, in eV from the pure elements'": {"V-rich": {"V": 0.0, "N": -3.29}, "N-rich": {"V": -1.64, "N": 0.0}}}, "values": {"migration barrier, eV": {"r²SCAN": 2.83, "PBEsol": 2.51, "RPBE": 2.51, "optB86b-vdW": 2.48}, "solution energy, eV": {"r²SCAN": 7.16, "PBEsol": 7.13, "RPBE": 6.97, "optB86b-vdW": 6.93}, "highest saddle over the guest's own element, eV": {"r²SCAN": 10.0, "PBEsol": 9.64, "RPBE": 9.48, "optB86b-vdW": 9.41}, "directions": "That barrier is for travel within the (0 0 1) plane or any equivalent.", "migration barrier in all three dimensions (an upper bound), eV": {"r²SCAN": 3.39, "PBEsol": 3.29, "RPBE": 3.05, "optB86b-vdW": 3.19}, "agreement": "r²SCAN, PBEsol, RPBE and optB86b-vdW put the migration barrier from 2.48 to 2.83 eV, a spread of 12% of r²SCAN's value."}, "rates": {"about": "Each is log₁₀ of a rate in s⁻¹, as ν exp(−E/kT) with that functional's energy. ν is 2.2 THz, the frequency in a sine-shaped well of the limiting hop's r²SCAN height, length and mass. That leaves out the entropy and the number of equivalent hops, which can add two or more decades, and an error of 0.1 eV is 0.75 decades at 400 °C.", "one interstitial's passages over the highest saddle": {"100 °C": {"r²SCAN": -25.9, "PBEsol": -21.5, "RPBE": -21.6, "optB86b-vdW": -21.1}, "400 °C": {"r²SCAN": -8.9, "PBEsol": -6.4, "RPBE": -6.5, "optB86b-vdW": -6.2}, "800 °C": {"r²SCAN": -1.0, "PBEsol": 0.6, "RPBE": 0.5, "optB86b-vdW": 0.7}}}, "the lowest form, in r²SCAN": {"form": "The guest lies off the sites, 0.99 Å from the nearest. Empty or shared sites: N (1.0 Å from the guest), V (1.6 Å from the guest), V (1.6 Å from the guest), V (1.6 Å from the guest). An atom of V (2.4 Å from the guest) lies off the sites, 1.93 Å from an atom of N. An atom of V (2.4 Å from the guest) lies off the sites, 1.93 Å from an atom of N. An atom of V (2.4 Å from the guest) lies off the sites, 1.93 Å from an atom of N. An atom of N (3.1 Å from the guest) lies off the sites, 1.96 Å from an atom of V.", "guest's nearest atoms' distances, Å": {"V": [2.38, 2.38, 2.38, 2.67, 2.67, 2.67, 2.86, 2.86, 2.86]}, "guest's Bader charge, e": -1.03, "guest's Bader volume, Å³": 21.0, "guest's moment, μB": 0.0, "relaxation volume, Å³": 24.8, "atoms around the guest (x y z from it, Å)": "V -1.43 1.86 -0.42; V 2.32 0.31 -0.42; V -0.90 -2.16 -0.42; V 0.81 -1.46 2.08; V 0.86 1.44 2.08; V -1.67 0.03 2.08; V 0.83 -1.40 -2.36; V 0.79 1.42 -2.36; V -1.63 -0.02 -2.36; N 0.00 0.00 3.10; N 0.04 -2.97 1.07; N 2.55 1.52 1.07; N -2.59 1.45 1.07; N 2.51 -1.45 -1.29; N -2.51 -1.45 -1.29; N 0.00 2.90 -1.29; V 1.66 -2.84 -0.14; V -3.28 -0.02 -0.14; V 1.63 2.85 -0.14"}, "the highest saddle, in r²SCAN": {"on a hop in which": "the guest moves 1.47 Å", "guest's nearest atoms' distances, Å": {"V": [2.3, 2.3, 2.53, 2.53, 2.53, 2.53], "N": [2.63, 2.63, 2.75, 2.75, 2.75, 2.75]}, "guest's Bader charge, e": -0.4, "guest's Bader volume, Å³": 17.4, "guest's moment, μB": 0.0, "relaxation volume, Å³": 21.7, "atoms around the guest (x y z from it, Å)": "V 0.74 -1.29 1.76; V -0.74 1.29 -1.76; V -2.10 0.81 1.15; V -0.35 -2.22 -1.15; V 0.35 2.22 1.15; V 2.10 -0.81 -1.15; N 1.32 -2.28 0.02; N -1.32 2.28 -0.02; N -1.21 -0.72 2.36; N 1.23 0.69 2.36; N -1.23 -0.69 -2.36; N 1.21 0.72 -2.36; V -1.98 -2.07 1.15; V 2.78 0.68 1.15; V -2.78 -0.68 -1.15; V 1.98 2.07 -1.15"}, "path": {"about": "Energies here are r²SCAN's with the quicker settings, over form A, which is the lowest with the final ones. These hops can be repeated without end, and each round advances the guest by 2.44 Å along [1 1 0] on average.", "forms": {"A": {"energy, eV": 0.0, "form": "The guest lies off the sites, 0.99 Å from the nearest. Empty or shared sites: N (1.0 Å from the guest), V (1.6 Å from the guest), V (1.6 Å from the guest), V (1.6 Å from the guest). An atom of V (2.4 Å from the guest) lies off the sites, 1.93 Å from an atom of N. An atom of V (2.4 Å from the guest) lies off the sites, 1.93 Å from an atom of N. An atom of V (2.4 Å from the guest) lies off the sites, 1.93 Å from an atom of N. An atom of N (3.1 Å from the guest) lies off the sites, 1.96 Å from an atom of V."}, "B": {"energy, eV": 2.5, "form": "The guest lies off the sites, 1.55 Å from the nearest. Empty or shared sites: V (1.5 Å from the guest), V (1.6 Å from the guest). An atom of V (2.3 Å from the guest) lies off the sites, 1.97 Å from an atom of N. An atom of V (2.3 Å from the guest) lies off the sites, 1.97 Å from an atom of N."}}, "hops": [{"from": "B", "to": "B", "in which": "the guest moves 1.47 Å", "top, eV": 2.76}, {"from": "B", "to": "B", "in which": "the guest moves 1.17 Å", "top, eV": 2.69}]}, "run_times": ["r²SCAN relaxation of the perfect supercell, in our DFT code (108 atoms): 55 s on 16 vCPUs (AMD EPYC).", "r²SCAN single points at the full cutoff, on the fine mesh with a search for lower electronic states, and on the coarse mesh, in our DFT code (108 atoms): 657 s on 16 vCPUs (AMD EPYC).", "single points in PBEsol, RPBE, optB86b-vdW, in our DFT code (108 atoms): 103 s on 8 vCPUs (AMD EPYC).", "relaxations of a reference crystal or molecule in each functional, in our DFT code, 8 runs (1 to 9 atoms): 8 to 54 s each on 8 vCPUs (AMD EPYC).", "a search for forms and paths with the learned potential PET-MAD-S 1.6, which only proposes structures (109 atoms): 3,561 s on 8 vCPUs (AMD EPYC).", "a stretch of the search for the lowest path, which is many r²SCAN relaxations and elastic bands, in our DFT code (109 atoms): 633 s on one H100.", "r²SCAN single points at the full cutoff, on the fine mesh with a search for lower electronic states, and on the coarse mesh, in our DFT code, 4 runs (109 atoms): 35 to 41 s each on one H100.", "single points in PBEsol, RPBE, optB86b-vdW, in our DFT code (109 atoms): 22 s on one H100."]}